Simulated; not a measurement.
{"formula": "GaSnCl3", "space_group": "R-3", "property": "orbital make-up of the electronic states", "method": {"name": "r²SCAN+rVV10, with Löwdin's projections of the states", "program": "our DFT code", "known_error": "In our tests on 61 crystals, our DFT code and VASP agreed within 0.05 eV on a centre and 1 point on a share nine times in ten, but another choice of orbitals often changes a share by 10 to 60% of itself, and typically moves a centre by 0.1 eV, or by 0.3 for an early metal's d and 0.7 for a metal's p."}, "notes": ["Our DFT code projects the states on free atoms' orbitals, made orthogonal by Löwdin's method, and our own script averages over energy, so counts and shares are approximate.", "A shell's centre is the mean energy of the middle 80% of its filled states, over all its element's atoms, and its marks are the means around their 10% and 90% points. Its count includes its share of the bonds, so a formally empty shell has one too.", "Energies are from the valence-band top, and states are counted down to −17 eV. A shell may have gaps between its marks, so its centre is a mean and needn't be a level. Weight in a distant band can pull a mark far out, and the centre too.", "The shares of the highest filled and the lowest empty state are means over any states that are degenerate with them. Those within 0.3 eV can differ, since a flatter band nearby can outweigh that state.", "The rest of the states lies in shells that aren't named, such as most elements' outer s, or in no orbital, as between the atoms.", "These states are calculated without spin–orbit coupling, which would split Sn 5p.", "The remaining notes are on the crystal's structure and ground state.", "The gap of a halide in r²SCAN+rVV10 is typically 25 to 35% too narrow, by our tests."], "caution": "The crystal's structure or ground state is in some doubt; see the notes after the results.", "structure": {"cell": {"a": 8.015, "c": 15.082}, "sites": [["Ga", "6c", 0, 0, 0.1135], ["Sn", "6c", 0, 0, 0.3606], ["Cl", "18f", 0.0008, 0.2509, 0.7498]], "relaxed_in": "r²SCAN+rVV10", "starting_structure": "a guess, made by putting other elements into another crystal's structure, and relaxing or resizing it with learned potentials"}, "values": {"filled_shells": {"Ga 4s": {"electrons_per_atom": 1.9, "centre_eV": -2.61, "lower_mark_eV": -5.1, "upper_mark_eV": -0.1}, "Ga 4p": {"electrons_per_atom": 0.9, "centre_eV": null, "lower_mark_eV": null, "upper_mark_eV": -1.3}, "Sn 5s": {"electrons_per_atom": 1.9, "centre_eV": -4.54, "lower_mark_eV": -7.9, "upper_mark_eV": -0.5}, "Sn 5p": {"electrons_per_atom": 1.4, "centre_eV": null, "lower_mark_eV": null, "upper_mark_eV": -0.8}, "Cl 3p": {"electrons_per_atom": 5.4, "centre_eV": -2.53, "lower_mark_eV": -4.6, "upper_mark_eV": -0.9}}, "shares_within_0.3_eV_of_the_valence_band_top_percent": {"Ga 4s": 49, "Cl 3p": 45, "Sn 5s": 3, "Sn 5p": 2, "Ga 4p": 1, "the rest": 1}, "shares_within_0.3_eV_of_the_conduction_band_bottom_percent": {"Sn 5p": 47, "Ga 4p": 25, "Cl 3p": 11, "Sn 5s": 4, "Ga 4s": 1, "the rest": 11}, "shares_of_the_highest_filled_state_percent": {"Cl 3p": 52, "Ga 4s": 44, "Sn 5s": 2, "the rest": 1}, "shares_of_the_lowest_empty_state_percent": {"Sn 5p": 46, "Ga 4p": 28, "Cl 3p": 9, "Sn 5s": 3, "Ga 4s": 1, "the rest": 13}}, "ground_state": {"method": "r²SCAN+rVV10", "program": "our DFT code", "energy_above_hull_meV_per_atom": 109, "magnetic_order": "none"}, "notes_on_the_results": {"notes": ["Part of Ga 4p lies far down, among the s bands, which pull its lower mark down to −15.0 eV, and can pull its centre too, which comes out at −4.84 eV, so neither is given as a value.", "Part of Sn 5p lies far down, among the s bands, which pull its lower mark down to −14.9 eV, and can pull its centre too, which comes out at −4.44 eV, so neither is given as a value.", "The remaining notes are on the crystal's structure and ground state.", "The crystal's relaxation moved far from the starting structure."]}, "run_times": {"this_property": ["Our DFT code, r²SCAN+rVV10 single point with density of states (10 atoms, 4×4×4 k-mesh, 9×9×9 k-mesh for the density of states): 26 s on 16 vCPUs (Intel Xeon)."]}}